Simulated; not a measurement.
{"series": "Defects on a site of B in zinc-blende BAs, at the charge 0", "what_changes": "the guest", "about": "These values are gathered from the members' own records, and the series may have further members that aren't given here. A pair of members is compared in the methods that have both. The methods disagree on it if two put it in opposite orders, each by more than any stated margin, and it's otherwise too close to tell if one is within that margin. Signs are counted likewise. A percentage is null where the mean size is within the margin. Agreement between methods doesn't show that they're right.", "quantities": [{"quantity": "the relaxation volume, in Å³", "methods_and_checks": ["Plane-wave PAW DFT, from supercells' stresses, with each method on its own lattice. Against measurements, and as a share of their mean size, HSE06 missed the volumes of 12 dopants in Si, Ge, GaAs and diamond by 20% on average, the pressure shifts of 16 levels in Si, Ge, GaAs and InP by 19%, and the traceless dipoles of 6 defects in Si and diamond by 26%, with every clear sign right. Most of those levels' shifts are largely the band's own. No other host was checked, and so no oxide or nitride."], "members": [{"member": "As on a site of B", "HSE06": 17.8, "DD-r²SCAN": 18.0, "r²SCAN": 18.2}, {"member": "Bi on a site of B", "HSE06": 27.9, "DD-r²SCAN": 28.6, "HSEsol": 27.0}, {"member": "Co on a site of B", "HSE06": 11.9, "DD-r²SCAN": 11.2, "r²SCAN": 10.4}, {"member": "Cr on a site of B", "HSE06": 16.0, "DD-r²SCAN": 16.0, "r²SCAN": 15.8}, {"member": "Cu on a site of B", "HSE06": 11.5, "DD-r²SCAN": 11.2, "r²SCAN": 11.3}, {"member": "Fe on a site of B", "HSE06": 15.7, "DD-r²SCAN": 15.5, "r²SCAN": 15.2}, {"member": "Ge on a site of B", "HSE06": 15.5, "DD-r²SCAN": 15.5, "r²SCAN": 15.7}, {"member": "Mn on a site of B", "HSE06": 17.0, "DD-r²SCAN": 16.8, "r²SCAN": 16.2}, {"member": "Ni on a site of B", "HSE06": 10.6, "DD-r²SCAN": 10.4, "r²SCAN": 10.2}, {"member": "Sb on a site of B", "HSE06": 24.6, "DD-r²SCAN": 25.1, "r²SCAN": 25.5}, {"member": "Sc on a site of B", "HSE06": 18.4, "DD-r²SCAN": 18.8, "r²SCAN": 18.8}, {"member": "Sn on a site of B", "HSE06": 23.5, "DD-r²SCAN": 23.8, "r²SCAN": 24.2}, {"member": "Ti on a site of B", "HSE06": 20.9, "DD-r²SCAN": 20.9, "r²SCAN": 20.9}, {"member": "Zn on a site of B", "HSE06": 14.6, "DD-r²SCAN": 14.3, "r²SCAN": 14.3}, {"member": "a vacancy of B", "HSE06": -0.4, "DD-r²SCAN": -0.2, "r²SCAN": -0.4}, {"member": "vanadium on a site of B", "HSE06": 17.9, "DD-r²SCAN": 17.9, "r²SCAN": 17.8}], "agreement": {"margin": 0.7, "all methods": {"on_each_member's_sign": {"agree": 15, "disagree": 0, "too_close_to_tell": 1}, "on_each_pair's_order": {"agree": 110, "disagree": 0, "too_close_to_tell": 10}}, "DD-r²SCAN against HSE06": {"on_each_member's_sign": {"agree": 15, "disagree": 0, "too_close_to_tell": 1}, "on_each_pair's_order": {"agree": 113, "disagree": 0, "too_close_to_tell": 7}, "mean_difference": 0.025, "mean_absolute_difference_as_percent_of_the_mean_size": 1.6, "mean_absolute_difference_in_changes_between_members_as_percent_of_their_mean_size": 5.6}, "r²SCAN against HSE06": {"on_each_member's_sign": {"agree": 14, "disagree": 0, "too_close_to_tell": 1}, "on_each_pair's_order": {"agree": 95, "disagree": 0, "too_close_to_tell": 10}, "mean_difference": -0.0933, "mean_absolute_difference_as_percent_of_the_mean_size": 2.8, "mean_absolute_difference_in_changes_between_members_as_percent_of_their_mean_size": 10.4}}}]}